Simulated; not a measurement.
{"property": "energy of slip along a plane", "host": "AlN", "host_structure": "wurtzite", "slip": "slip by 1/3[-1 2 -1 0] on (1 0 -1 0)", "condition": "+3% of normal strain", "series": ["The slip by 1/3[-1 2 -1 0] on (1 0 -1 0) in wurtzite AlN, by normal strain"], "definition": "It's the generalised stacking-fault energy: the excess over the perfect crystal, for each unit of area, as the crystal above a plane slips on that below. Its highest value is the unstable fault energy, and isn't a dislocation's Peierls barrier. On the straight path the atoms and the cell relax only along the normal. Its second half mirrors its first. No atom relaxes along the vector, and the plane keeps its smallest cell, so a lower route may exist. Where the plane has unlike gaps between its layers of atoms, the curve is for one of them, which the structure shows. The strain lies along the normal, with the plane's lattice held. Every functional's energy is at r²SCAN's constant normal stress, and counts the work done against that, which is most of the strain's effect, so their agreement on it says little.", "method": "r²SCAN, with plane waves and PAW, in a leaning periodic cell of 32 atoms with no vacuum, and one slip plane in its 22 Å. The learned potential PET-MAD mapped 121 shifts, up to 1.1 Å to either side of the straight path, in the unstrained neutral crystal. It found no route over 4% lower, and r²SCAN's top fell by under 2% when it was shaken and freed sideways. The plane waves faded out smoothly about a cutoff of 510 eV, with Gaussian smearing of 0.05 eV, and energies are taken to zero width. It was relaxed on 9×6×1 (generalised) k-points, and its energy is on 15×9×1 (generalised). The DFT code's search for lower electronic states ran on each final structure, and included magnetic ones. HSE06, PBEsol and LDA repeated the highest points as single points on r²SCAN's structures, at 480, 480 and 480 eV. The structures were scaled by 1.002 for PBEsol and 0.994 for LDA, which brings the pure host to that functional's own volume. HSE06 took the coarser mesh, and its energies add r²SCAN's change from that to the finer one. There is no spin–orbit coupling, and no vibration or temperature. Neighbours are listed out to 2.30 Å, or to 1.22 times the nearest one's distance if that is more.", "known_errors": "The energy of slip hasn't been checked against measurements. Cells half as long again moved six curves' tops by 0.3% on average. A search on a wider grid, with about four times the points, found no lower unbroken path for any of 20 curves drawn at random. The effect of strain or of carriers hasn't been checked against measurements.", "geometry_r2SCAN": {"vector_in_the_printed_cells_ang": [-3.107, 0.0, 0.0], "its_length_ang": 3.107, "gap_between_the_atomic_planes_ang": 1.82}, "straight_path": {"highest_energy_mJ_per_m2": {"r2SCAN": 2543, "HSE06": 2540, "PBEsol": 2260, "LDA": 2368}, "agreement": "The methods agree on the sign. They span 283, or 12% of their mean size.", "its_share_of_the_vector": 0.5, "steepest_slope_r2SCAN_GPa": 26.35, "curve_r2SCAN": {"share_of_the_vector": [0.083, 0.167, 0.25, 0.333, 0.417, 0.5], "energy_mJ_per_m2": [149, 573, 1194, 1859, 2361, 2543], "restoring_stress_GPa": [11.34, 20.92, 26.09, 23.88, 13.8, 0.0], "expansion_along_the_normal_ang": [0.01, 0.03, 0.07, 0.12, 0.17, 0.2], "gap_on_the_mesh_eV": [4.79, 4.7, 4.54, 4.36, 4.23, 4.17], "shortest_distance_across_the_plane_ang": ["N–Al 1.93", "N–Al 1.98", "N–Al 2.06", "Al–N 2.19", "N–Al 2.36", "Al–N 2.54"]}, "at_the_highest_point_r2SCAN": {"on_the_coarser_mesh_mJ_per_m2": 2543, "nearest_inequivalent_atoms": [{"element": "Al", "height_ang": -3.8, "neighbours_ang": "2 N at 1.906, 2 N at 1.913", "bader_charge_e": 2.5}, {"element": "N", "height_ang": -3.77, "neighbours_ang": "3 Al at 1.909, 1 Al at 1.924", "bader_charge_e": -2.5}, {"element": "N", "height_ang": -1.97, "neighbours_ang": "2 Al at 1.913, 2 Al at 1.927", "bader_charge_e": -2.49}, {"element": "Al", "height_ang": -1.94, "neighbours_ang": "1 N at 1.912, 1 N at 1.924, 2 N at 1.940", "bader_charge_e": 2.49}, {"element": "Al", "height_ang": -0.99, "neighbours_ang": "1 N at 1.912, 2 N at 1.927", "bader_charge_e": 2.47}, {"element": "N", "height_ang": -0.93, "neighbours_ang": "1 Al at 1.912, 2 Al at 1.940", "bader_charge_e": -2.46}], "cell_ang": [[3.107, 0.0, 0.0], [0.0, 4.979, 0.0], [-1.554, 0.0, 22.37]], "atoms_ang": ["N 0.000 3.085 0.811", "Al 0.000 0.017 0.822", "Al 1.554 2.507 1.752", "N 1.554 0.595 1.764", "N 1.554 3.085 3.581", "Al 1.554 0.017 3.594", "Al 0.000 2.507 4.523", "N 0.000 0.595 4.537", "N 0.000 3.085 6.350", "Al 0.000 0.017 6.368", "Al 1.554 2.507 7.290", "N 1.554 0.595 7.313", "N 1.554 3.085 9.114", "Al 1.554 0.017 9.148", "Al 0.000 2.507 10.098", "N 0.000 0.595 10.156", "N 1.554 3.085 12.017", "Al 1.554 0.017 12.075", "Al 0.000 2.507 13.024", "N 0.000 0.595 13.058", "N 0.000 3.085 14.859", "Al 0.000 0.017 14.882", "Al 1.554 2.507 15.804", "N 1.554 0.595 15.822", "N 1.554 3.085 17.636", "Al 1.554 0.017 17.650", "Al 0.000 2.507 18.578", "N 0.000 0.595 18.591", "N 0.000 3.085 20.409", "Al 0.000 0.017 20.420", "Al 1.554 2.507 21.351", "N 1.554 0.595 21.362"]}}, "perfect_crystal_r2SCAN": {"space_group": "P6_3mc (186)", "unstrained_cell_to_which_the_indices_refer": {"a_ang": 3.107, "b_ang": 3.107, "c_ang": 4.979, "alpha": 90.0, "beta": 90.0, "gamma": 120.0}, "bulk_modulus_at_fixed_shape_and_sites_GPa": 211, "unstrained_gap_eV": 4.91, "stress_xx_yy_zz_GPa_tension_positive": [3.6, 3.0, 11.7], "atoms": [{"element": "N", "neighbours_ang": "2 Al at 1.906, 1 Al at 1.912, 1 Al at 1.919", "bader_charge_e": -2.5}, {"element": "Al", "neighbours_ang": "2 N at 1.906, 1 N at 1.912, 1 N at 1.919", "bader_charge_e": 2.5}]}, "run_times": ["r²SCAN relaxation of the perfect crystal, in the DFT code (4 atoms): 10 s on 8 vCPUs (AMD EPYC).", "a search of paths of slip on the learned potential PET-MAD (20 atoms): 26 s on 16 vCPUs (AMD EPYC).", "r²SCAN single points of the perfect crystal, in the DFT code (32 atoms): 66 s on 8 vCPUs (AMD EPYC).", "r²SCAN relaxations and single points along a slip, in the DFT code, 7 runs (32 atoms): 84 to 143 s each on 16 vCPUs (AMD EPYC 9755, Intel Xeon 6975P-C).", "HSE06 single points on r²SCAN's structures, in the DFT code (32 atoms): 228 s on 16 vCPUs (Intel Xeon 6975P-C).", "PBEsol search for the perfect crystal's volume, in the DFT code (4 atoms): 4 s on 8 vCPUs (AMD EPYC).", "PBEsol single points on r²SCAN's structures, in the DFT code (32 atoms): 84 s on 16 vCPUs (Intel Xeon).", "LDA search for the perfect crystal's volume, in the DFT code (4 atoms): 4 s on 8 vCPUs (AMD EPYC).", "LDA single points on r²SCAN's structures, in the DFT code (32 atoms): 60 s on 16 vCPUs (Intel Xeon)."]}